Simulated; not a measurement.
{"series": "Paramagnetic pairs with Ta on a site of Zr in monoclinic ZrO₂, at the charge +1", "what_changes": "its partner (a small v is a vacancy)", "about": "These values are gathered from the members' own records, and the series may have further members that aren't given here. A pair of members is compared in the methods that have both. The methods disagree on it if two put it in opposite orders, each by more than any stated margin, and it's otherwise too close to tell if one is within that margin. Signs are counted likewise. A percentage is null where the mean size is within the margin. Agreement between methods doesn't show that they're right.", "quantities": [{"quantity": "the principal hyperfine coupling of ¹⁷O, for the shell and along the axis where it's largest in HSE06, in MHz", "methods_and_checks": ["These are calculated by DFT in VASP, in HSE06, a dielectric-dependent PBE0, r²SCAN and PBEsol, all at HSE06's static structure, with no spin–orbit coupling. Even in the hybrids, a small isotropic part can be off by tens of per cent or more for that reason, as each record's tests on radicals show. Each cell has one k-point. For the same spin density a coupling goes as 1/S. Against measured couplings, HSE06's median error in size was 7% for nuclei other than transition-metal guests' own, which passed our check, and 39% for those, which missed it: d³ and d⁵ ions were too small, and the d⁷ and d⁸ ions of Co, Ni and Cu too large."], "members": [{"member": "Al_Zr, S = 1/2", "note": "a small coupling of Zr is rough; perhaps not the lowest state", "HSE06": -308.0, "DD-PBE0": -300.0, "r²SCAN": -334.0, "PBEsol": -207.0}, {"member": "Cl_O, S = 1/2", "note": "on site 2 of O's 2 kinds (3 Zr at a mean 2.09 Å in the crystal); a small coupling of Zr is rough; the PAW file's error in its metal's a is large", "HSE06": -18.2, "DD-PBE0": -18.0, "r²SCAN": -22.4, "PBEsol": -15.4}, {"member": "Ga_Zr, S = 1/2", "note": "a small coupling of Zr is rough; perhaps not the lowest state", "HSE06": -308.0, "DD-PBE0": -299.0, "r²SCAN": -332.0, "PBEsol": -199.0}, {"member": "H_i, S = 1/2", "note": "a small coupling of Zr is rough; the PAW file's error in its metal's a is large; never the lowest charge", "HSE06": -15.1, "DD-PBE0": -15.1, "r²SCAN": -19.7, "PBEsol": -13.2}, {"member": "La_Zr, S = 1/2", "note": "a small coupling of Zr is rough; perhaps not the lowest state", "HSE06": -250.0, "DD-PBE0": -242.0, "r²SCAN": -265.0, "PBEsol": -194.0}, {"member": "N_O, S = 1/2", "note": "on site 2 of O's 2 kinds (3 Zr at a mean 2.09 Å in the crystal); a small coupling of Zr is rough; never the lowest charge", "HSE06": -34.9, "DD-PBE0": -34.7, "r²SCAN": -39.4, "PBEsol": -35.3}, {"member": "Sc_Zr, S = 1/2", "note": "a small coupling of Zr is rough", "HSE06": -290.0, "DD-PBE0": -279.0, "r²SCAN": -296.0, "PBEsol": -168.0}, {"member": "Y_Zr, S = 1/2", "note": "a small coupling of Zr is rough", "HSE06": -287.0, "DD-PBE0": -275.0, "r²SCAN": -286.0, "PBEsol": -161.0}], "agreement": {"margin": 1.0, "all methods": {"on_each_member's_sign": {"agree": 8, "disagree": 0}, "on_each_pair's_order": {"agree": 25, "disagree": 2, "too_close_to_tell": 1}}, "DD-PBE0 against HSE06": {"on_each_member's_sign": {"agree": 8, "disagree": 0}, "on_each_pair's_order": {"agree": 27, "disagree": 0, "too_close_to_tell": 1}, "mean_difference": 6.05, "mean_absolute_difference_as_percent_of_the_mean_size": 3.2, "mean_absolute_difference_in_changes_between_members_as_percent_of_their_mean_size": 3.8}, "r²SCAN against HSE06": {"on_each_member's_sign": {"agree": 8, "disagree": 0}, "on_each_pair's_order": {"agree": 27, "disagree": 0, "too_close_to_tell": 1}, "mean_difference": -10.4, "mean_absolute_difference_as_percent_of_the_mean_size": 5.6, "mean_absolute_difference_in_changes_between_members_as_percent_of_their_mean_size": 7.5}, "PBEsol against HSE06": {"on_each_member's_sign": {"agree": 8, "disagree": 0}, "on_each_pair's_order": {"agree": 25, "disagree": 2, "too_close_to_tell": 1}, "mean_difference": 64.8, "mean_absolute_difference_as_percent_of_the_mean_size": 34.4, "mean_absolute_difference_in_changes_between_members_as_percent_of_their_mean_size": 43.0}}}, {"quantity": "the principal hyperfine coupling of ⁹¹Zr, for the shell and along the axis where it's largest in HSE06, in MHz", "methods_and_checks": ["These are calculated by DFT in VASP, in HSE06, a dielectric-dependent PBE0, r²SCAN and PBEsol, all at HSE06's static structure, with no spin–orbit coupling. Even in the hybrids, a small isotropic part can be off by tens of per cent or more for that reason, as each record's tests on radicals show. Each cell has one k-point. For the same spin density a coupling goes as 1/S. Against measured couplings, HSE06's median error in size was 7% for nuclei other than transition-metal guests' own, which passed our check, and 39% for those, which missed it: d³ and d⁵ ions were too small, and the d⁷ and d⁸ ions of Co, Ni and Cu too large."], "members": [{"member": "Al_Zr, S = 1/2", "note": "a small coupling of Zr is rough; perhaps not the lowest state", "HSE06": 10.1, "DD-PBE0": 10.2, "r²SCAN": 9.99, "PBEsol": 8.49}, {"member": "Cl_O, S = 1/2", "note": "on site 2 of O's 2 kinds (3 Zr at a mean 2.09 Å in the crystal); a small coupling of Zr is rough; the PAW file's error in its metal's a is large", "HSE06": -14.3, "DD-PBE0": -13.5, "r²SCAN": -11.4, "PBEsol": -13.2}, {"member": "Ga_Zr, S = 1/2", "note": "a small coupling of Zr is rough; perhaps not the lowest state", "HSE06": 10.8, "DD-PBE0": 10.2, "r²SCAN": 10.6, "PBEsol": 9.13}, {"member": "H_i, S = 1/2", "note": "a small coupling of Zr is rough; the PAW file's error in its metal's a is large; never the lowest charge", "HSE06": -13.7, "DD-PBE0": -13.5, "r²SCAN": -11.5, "PBEsol": -14.4}, {"member": "La_Zr, S = 1/2", "note": "a small coupling of Zr is rough; perhaps not the lowest state", "HSE06": 10.2, "DD-PBE0": 9.21, "r²SCAN": 8.24, "PBEsol": 5.95}, {"member": "N_O, S = 1/2", "note": "on site 2 of O's 2 kinds (3 Zr at a mean 2.09 Å in the crystal); a small coupling of Zr is rough; never the lowest charge", "HSE06": 14.0, "DD-PBE0": 13.6, "r²SCAN": 14.6, "PBEsol": 11.5}, {"member": "Sc_Zr, S = 1/2", "note": "a small coupling of Zr is rough", "HSE06": 11.4, "DD-PBE0": 10.9, "r²SCAN": 10.1, "PBEsol": 7.46}, {"member": "Y_Zr, S = 1/2", "note": "a small coupling of Zr is rough", "HSE06": 12.8, "DD-PBE0": 11.1, "r²SCAN": 11.2, "PBEsol": 7.57}], "agreement": {"margin": 1.0, "all methods": {"on_each_member's_sign": {"agree": 8, "disagree": 0}, "on_each_pair's_order": {"agree": 19, "disagree": 2, "too_close_to_tell": 7}}, "DD-PBE0 against HSE06": {"on_each_member's_sign": {"agree": 8, "disagree": 0}, "on_each_pair's_order": {"agree": 19, "disagree": 0, "too_close_to_tell": 9}, "mean_difference": -0.386, "mean_absolute_difference_as_percent_of_the_mean_size": 5.4, "mean_absolute_difference_in_changes_between_members_as_percent_of_their_mean_size": 7.7}, "r²SCAN against HSE06": {"on_each_member's_sign": {"agree": 8, "disagree": 0}, "on_each_pair's_order": {"agree": 21, "disagree": 0, "too_close_to_tell": 7}, "mean_difference": 0.0662, "mean_absolute_difference_as_percent_of_the_mean_size": 11.2, "mean_absolute_difference_in_changes_between_members_as_percent_of_their_mean_size": 17.5}, "PBEsol against HSE06": {"on_each_member's_sign": {"agree": 8, "disagree": 0}, "on_each_pair's_order": {"agree": 19, "disagree": 2, "too_close_to_tell": 7}, "mean_difference": -2.35, "mean_absolute_difference_as_percent_of_the_mean_size": 21.6, "mean_absolute_difference_in_changes_between_members_as_percent_of_their_mean_size": 20.9}}}]}